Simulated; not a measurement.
{"material": "Fm-3m Cu(110) on Cmc2₁ Ag₂GeS₃(100)", "family": "metals on semiconductors and insulators", "design": {"substrate": "Ag2GeS3", "film": "Cu", "fit": 1}, "method": "One abrupt interface between two stoichiometric slabs in vacuum, at 0 K, with the film strained to the substrate. Indices are on the axes of each space group's standard setting. Each crystal was relaxed beforehand in r²SCAN+rVV10 in VASP. The learned potential PET-MAD ranked its faces and endings, and with D3 chose the arrangement, and but for magnetic metals and some other magnets set the film's thinning and inner displacements and each slab's far face, which DFT holds as they are. r²SCAN+rVV10 in our DFT code (PAW, 480 eV, dipole correction) relaxed up to 6 Å on each side of the interface, and the same atoms of each slab alone, for up to three pairs of endings. The values are those of the pair with the highest work of separation less the cost of its two cuts, which is the potential's less what the bare slabs gain in DFT. Band edges are those of the unstrained bulk crystals in HSE06, plus any spin–orbit shift from r²SCAN in VASP, lined up by the atoms' potentials in each slab's middle, and followed to the interface along any field there.", "check_against_measurements": {"summary": "The barriers were compared with published measurements on 249 pairs, whatever face was measured and with a pair's two barriers related by its measured gap, and were 0.45 eV off for electrons and 0.53 for holes (root mean square), with the largest misses on wide gaps. Their differences between two substrates under one metal beat predicting none, though for electrons only narrowly without the gaps of over 5 eV, but those between two metals on one substrate didn't: they were 0.44 eV off against 0.38, though 70% of those measured at 0.2 eV or more had the right sign. The works were compared with those of 62 pairs, mostly from liquid drops on ceramics or glass and then raised by 28% (the median by which the solid metals' calculated surface energies exceed their liquids' measured surface tensions), and were 0.76 J/m² too high on average, most of all on nitrides, SiC and diamond, and their differences were worse than predicting none (1.04 against 0.54 J/m²). The dipole is unchecked. Where two metals' barriers were calculated to differ by 0.65 eV or more, the measured difference was typically a third of that, so a ranking of metals is the calculation's, and may not hold in real contacts. The 25 electron barriers that were calculated at 0.6 eV or less, with 1.5 eV or more for holes, were 0.5 eV too low on average. About a fifth of the library was added after this comparison: most of its magnets, ordered alloys and semimetals, every crystal of over 24 atoms, and those with Pr, Nd or a noble gas. Eleven electron barriers with those metals, seven of them Cr's, were then 0.77 eV off, or 0.43 without Cr on BN, which was 2.2 eV too low. Three more were stopped unfinished.", "properties": {"electron barrier": {"bar": "missed, with an error in a change of substrate of 0.63 eV, against a bar of 0.40 and 1.31 for predicting no change", "least_change_taken_as_resolved": "0.65 eV"}, "hole barrier": {"bar": "missed, with an error in a change of substrate of 0.80 eV, against a bar of 0.40 and 1.71 for predicting no change", "least_change_taken_as_resolved": "0.8 eV"}}, "failed": {"a barrier's change between two metals on one substrate": "an error of 0.44 eV, against a bar of 0.40 and 0.38 for predicting no change", "work of separation": "an error in a change of 1.04 J/m², against a bar of 0.45 and 0.54 for predicting no change"}}, "known_limit": "Against measurements of liquid metals on crystals with a gap, this method's works of separation did worse than predicting no change. They are those of ideal, clean faces, and can be many times the measured ones, above all on diamond, SiC and nitrides.", "warnings": ["Nothing tests how far the two crystals would react in time, or whether this interface could be grown. Other faces, endings or oxygen contents can give very different values."], "caution": "Some of these results are doubtful; see the notes after them.", "substrate": {"formula": "Ag2GeS3", "space_group": "Cmc2_1", "lattice_lengths_A": [11.71, 6.995, 6.43], "face": "(100)", "cells_in_the_ending": 1, "outer_planes_before_relaxing": "Ag₂S₂, Ge₂S₂ at 1.8 Å", "on_the_relaxed_bare_face": "each element's outermost atom lies at a depth of 0.0 Å for S, 0.7 Å for Ag and 1.9 Å for Ge", "hse06_gap_eV": 1.62, "r2scan_rvv10_gap_without_spin_orbit_coupling_eV": 0.92, "spin_orbit_coupling_included": true, "bare_ionisation_energy_eV": 6.19, "bare_electron_affinity_eV": 4.57}, "film": {"formula": "Cu", "space_group": "Fm-3m", "lattice_lengths_A": [3.569, 3.569, 3.569], "face": "(110)", "cells_in_the_ending": 1, "outer_planes_before_relaxing": "Cu, Cu at 1.3 Å, Cu at 2.5 Å", "note": "The lattice lengths are the unstrained crystal's, and the bare levels the strained film's.", "bare_work_function_eV": 4.52}, "fit": "10 cells of Cu(110) on 2 of Ag₂GeS₃(100), with [001] along [010], in 90.0 Å² and 196 atoms; the film is strained by +1.9% and −2.0% in the plane and +0.6% along its normal", "values": {"electron_barrier_eV": 0.56, "hole_barrier_eV": 1.06, "work_of_separation_J_per_m2": 1.44, "shortest_distance_across_A": 2.3, "interface_dipole_eV": -0.61}, "standard_errors": {}, "definitions": {"electron_barrier_eV": "The substrate's conduction edge less the Fermi level.", "hole_barrier_eV": "The Fermi level less the substrate's valence edge.", "work_of_separation_J_per_m2": "The energy to part the interface into two relaxed slabs, with the film still strained.", "shortest_distance_across_A": "The shortest distance between an atom of the substrate and one of the film.", "interface_dipole_eV": "How far joining raises the film's levels against the substrate's, from where a common vacuum level puts them."}, "search": ["the learned potential PET-MAD, with D3's dispersion, relaxed 32 placings, and has a work of separation of 1.61 J/m² for this one", "Ag₂GeS₃ ends, before relaxing and in one cell of its face, in Ag₂S₂, Ge₂S₂ at 1.8 Å"], "other_endings": [], "bonding": "shortest distance across 2.30 Å (Cu–S, the film's atom first); contacts within 1.17 times their covalent radii and 0.7 Å of both atoms' shortest: Cu–S 12.2 per nm² at 2.30–2.68 Å, Cu–Ag 22.2 per nm² at 2.55–2.83 Å", "structure": {"cell_A": [[0.0, 6.995, 0.0], [-12.861, 0.0, 0.0], [0.0, 0.0, 48.0]], "symbols": "S S Ag Ag Ge Ge S S Ag Ag S S S S Ag Ag Ge Ge S S Ag Ag S S S S Ag Ag Ge Ge S S Ag Ag S S S S Ag Ag Ge Ge S S Ag Ag S S S S Ag Ag Ge Ge S S Ag Ag S S S S Ag Ag Ge Ge S S Ag Ag S S S S Ag Ag Ge Ge S S Ag Ag S S S S Ag Ag Ge Ge S S Ag Ag S S Cu Cu Cu Cu Cu Cu Cu Cu Cu Cu Cu Cu Cu Cu Cu Cu Cu Cu Cu Cu Cu Cu Cu Cu Cu Cu Cu Cu Cu Cu Cu Cu Cu Cu Cu Cu Cu Cu Cu Cu Cu Cu Cu Cu Cu Cu Cu Cu Cu Cu Cu Cu Cu Cu Cu Cu Cu Cu Cu Cu Cu Cu Cu Cu Cu Cu Cu Cu Cu Cu Cu Cu Cu Cu Cu Cu Cu Cu Cu Cu Cu Cu Cu Cu Cu Cu Cu Cu Cu Cu Cu Cu Cu Cu Cu Cu Cu Cu Cu Cu", "substrate_atoms": 96, "positions_from_the_learned_potential_A": [[-5.7, 2.04, 6.85], [-2.49, 4.96, 6.85], [-3.41, 2.77, 7.5], [-0.21, 4.23, 7.5], [-3.01, 5.89, 8.73], [-6.22, 1.11, 8.73], [-5.33, 6.01, 8.8], [-2.12, 0.99, 8.8], [-12.85, 4.48, 10.58], [-3.21, 2.52, 10.58], [-2.47, 4.89, 10.6], [-5.69, 2.11, 10.6], [-5.72, 5.64, 12.77], [-2.5, 1.36, 12.77], [-3.22, 5.96, 12.81], [-0.01, 1.04, 12.81], [-3.03, 2.38, 14.61], [-6.25, 4.62, 14.61], [-5.37, 2.51, 14.61], [-2.15, 4.49, 14.61], [-0.01, 1.04, 16.42], [-3.22, 5.96, 16.42], [-2.5, 1.36, 16.46], [-5.72, 5.64, 16.46], [-5.72, 2.14, 18.62], [-2.5, 4.86, 18.62], [-3.22, 2.46, 18.67], [-0.01, 4.53, 18.67], [-3.03, 5.87, 20.47], [-6.25, 1.12, 20.47], [-5.37, 6.01, 20.47], [-2.15, 0.99, 20.47], [-0.01, 4.53, 22.27], [-3.22, 2.46, 22.27], [-2.5, 4.86, 22.31], [-5.72, 2.14, 22.31], [-5.74, 5.74, 24.41], [-2.61, 1.37, 24.54], [-3.23, 5.93, 24.51], [-0.15, 0.97, 24.38], [-3.04, 2.32, 26.46], [-6.4, 4.75, 26.22], [-5.4, 2.67, 26.4], [-2.29, 4.51, 26.39], [-12.1, 1.52, 28.51], [-3.62, 5.07, 28.49], [-2.05, 1.57, 28.38], [-6.14, 6.03, 28.04], [-12.13, 2.04, 6.85], [-8.92, 4.96, 6.85], [-9.84, 2.77, 7.5], [-6.64, 4.23, 7.5], [-9.44, 5.89, 8.73], [-12.65, 1.11, 8.73], [-11.76, 6.01, 8.8], [-8.55, 0.99, 8.8], [-6.42, 4.48, 10.58], [-9.64, 2.52, 10.58], [-8.9, 4.89, 10.6], [-12.12, 2.11, 10.6], [-12.15, 5.64, 12.77], [-8.93, 1.36, 12.77], [-9.65, 5.96, 12.81], [-6.44, 1.04, 12.81], [-9.46, 2.38, 14.61], [-12.68, 4.62, 14.61], [-11.8, 2.51, 14.61], [-8.59, 4.49, 14.61], [-6.44, 1.04, 16.42], [-9.65, 5.96, 16.42], [-8.93, 1.36, 16.46], [-12.15, 5.64, 16.46], [-12.15, 2.14, 18.62], [-8.93, 4.86, 18.62], [-9.65, 2.46, 18.67], [-6.44, 4.53, 18.67], [-9.46, 5.87, 20.47], [-12.68, 1.12, 20.47], [-11.8, 6.01, 20.47], [-8.59, 0.99, 20.47], [-6.44, 4.53, 22.27], [-9.65, 2.46, 22.27], [-8.93, 4.86, 22.31], [-12.15, 2.14, 22.31], [-12.28, 5.61, 24.57], [-8.89, 1.35, 24.52], [-9.86, 6.09, 24.34], [-6.38, 1.17, 24.6], [-9.56, 2.42, 26.28], [-12.8, 4.57, 26.41], [-11.9, 2.45, 26.17], [-8.74, 4.56, 26.12], [-6.24, 1.63, 28.48], [-9.15, 5.09, 28.52], [-9.09, 1.72, 28.43], [-12.01, 5.17, 28.44], [-11.5, 5.05, 41.15], [-10.22, 3.3, 40.0], [-11.5, 5.05, 38.71], [-10.22, 3.3, 37.46], [-11.5, 5.05, 36.22], [-10.21, 3.3, 34.96], [-11.49, 5.05, 33.73], [-10.2, 3.27, 32.45], [-11.39, 5.05, 31.27], [-10.22, 3.14, 29.94], [-11.5, 1.55, 41.15], [-10.22, 6.8, 40.0], [-11.5, 1.55, 38.71], [-10.22, 6.8, 37.46], [-11.5, 1.55, 36.22], [-10.22, 6.8, 34.96], [-11.51, 1.56, 33.72], [-10.22, 6.82, 32.47], [-11.58, 1.56, 31.2], [-10.22, 6.97, 29.94], [-1.21, 5.05, 41.15], [-12.79, 3.3, 40.0], [-1.21, 5.05, 38.71], [-12.79, 3.3, 37.46], [-1.22, 5.05, 36.22], [-12.79, 3.3, 34.96], [-1.23, 5.05, 33.73], [-12.79, 3.34, 32.45], [-1.31, 5.05, 31.24], [-12.78, 3.54, 29.96], [-1.21, 1.55, 41.15], [-12.79, 6.8, 40.0], [-1.21, 1.55, 38.71], [-12.79, 6.8, 37.46], [-1.22, 1.55, 36.22], [-12.79, 6.8, 34.96], [-1.2, 1.56, 33.71], [-12.8, 6.77, 32.47], [-1.14, 1.57, 31.19], [-12.82, 6.62, 30.02], [-3.79, 5.05, 41.15], [-2.5, 3.3, 40.0], [-3.78, 5.05, 38.71], [-2.5, 3.3, 37.46], [-3.79, 5.05, 36.22], [-2.5, 3.29, 34.96], [-3.77, 5.05, 33.71], [-2.5, 3.27, 32.45], [-3.74, 5.04, 31.17], [-2.49, 3.2, 29.93], [-3.79, 1.55, 41.15], [-2.5, 6.8, 40.0], [-3.78, 1.55, 38.71], [-2.5, 6.8, 37.46], [-3.79, 1.55, 36.22], [-2.5, 6.8, 34.96], [-3.79, 1.55, 33.73], [-2.5, 6.83, 32.44], [-3.83, 1.55, 31.24], [-2.49, 6.92, 29.94], [-6.36, 5.05, 41.15], [-5.07, 3.3, 40.0], [-6.36, 5.05, 38.71], [-5.07, 3.3, 37.46], [-6.36, 5.05, 36.22], [-5.07, 3.3, 34.97], [-6.36, 5.05, 33.73], [-5.07, 3.31, 32.48], [-6.38, 5.01, 31.23], [-5.06, 3.34, 30.02], [-6.36, 1.55, 41.15], [-5.07, 6.8, 40.0], [-6.36, 1.55, 38.71], [-5.07, 6.8, 37.46], [-6.36, 1.55, 36.22], [-5.07, 6.79, 34.96], [-6.36, 1.55, 33.7], [-5.07, 6.77, 32.46], [-6.34, 1.54, 31.16], [-5.04, 6.75, 30.0], [-8.93, 5.05, 41.15], [-7.64, 3.3, 40.0], [-8.93, 5.05, 38.71], [-7.65, 3.3, 37.46], [-8.93, 5.05, 36.22], [-7.64, 3.3, 34.96], [-8.94, 5.05, 33.7], [-7.64, 3.3, 32.46], [-8.94, 5.06, 31.15], [-7.68, 3.29, 29.94], [-8.93, 1.55, 41.15], [-7.64, 6.8, 40.0], [-8.93, 1.55, 38.71], [-7.65, 6.8, 37.46], [-8.93, 1.55, 36.22], [-7.64, 6.79, 34.96], [-8.92, 1.55, 33.74], [-7.63, 6.78, 32.45], [-8.88, 1.52, 31.28], [-7.61, 6.74, 29.9]], "relaxed_positions_A": [[-5.7, 2.04, 6.85], [-2.49, 4.96, 6.85], [-3.41, 2.77, 7.5], [-0.21, 4.23, 7.5], [-3.01, 5.89, 8.73], [-6.22, 1.11, 8.73], [-5.33, 6.01, 8.8], [-2.12, 0.99, 8.8], [-12.85, 4.48, 10.58], [-3.21, 2.52, 10.58], [-2.47, 4.89, 10.6], [-5.69, 2.11, 10.6], [-5.72, 5.64, 12.77], [-2.5, 1.36, 12.77], [-3.22, 5.96, 12.81], [-0.01, 1.04, 12.81], [-3.03, 2.38, 14.61], [-6.25, 4.62, 14.61], [-5.37, 2.51, 14.61], [-2.15, 4.49, 14.61], [-0.01, 1.04, 16.42], [-3.22, 5.96, 16.42], [-2.5, 1.36, 16.46], [-5.72, 5.64, 16.46], [-5.72, 2.14, 18.62], [-2.5, 4.86, 18.62], [-3.22, 2.46, 18.67], [-0.01, 4.53, 18.67], [-3.03, 5.87, 20.47], [-6.25, 1.12, 20.47], [-5.37, 6.01, 20.47], [-2.15, 0.99, 20.47], [-0.01, 4.53, 22.27], [-3.22, 2.46, 22.27], [-2.5, 4.86, 22.31], [-5.72, 2.14, 22.31], [-5.74, 5.8, 24.4], [-2.71, 1.33, 24.47], [-3.18, 5.86, 24.6], [-0.28, 1.0, 24.37], [-3.14, 1.95, 26.58], [-6.47, 4.82, 26.18], [-5.57, 2.79, 26.39], [-2.33, 4.32, 26.43], [-11.62, 1.41, 28.47], [-3.59, 5.01, 28.52], [-1.34, 1.47, 28.94], [-6.12, 6.09, 28.04], [-12.13, 2.04, 6.85], [-8.92, 4.96, 6.85], [-9.84, 2.77, 7.5], [-6.64, 4.23, 7.5], [-9.44, 5.89, 8.73], [-12.65, 1.11, 8.73], [-11.76, 6.01, 8.8], [-8.55, 0.99, 8.8], [-6.42, 4.48, 10.58], [-9.64, 2.52, 10.58], [-8.9, 4.89, 10.6], [-12.12, 2.11, 10.6], [-12.15, 5.64, 12.77], [-8.93, 1.36, 12.77], [-9.65, 5.96, 12.81], [-6.44, 1.04, 12.81], [-9.46, 2.38, 14.61], [-12.68, 4.62, 14.61], [-11.8, 2.51, 14.61], [-8.59, 4.49, 14.61], [-6.44, 1.04, 16.42], [-9.65, 5.96, 16.42], [-8.93, 1.36, 16.46], [-12.15, 5.64, 16.46], [-12.15, 2.14, 18.62], [-8.93, 4.86, 18.62], [-9.65, 2.46, 18.67], [-6.44, 4.53, 18.67], [-9.46, 5.87, 20.47], [-12.68, 1.12, 20.47], [-11.8, 6.01, 20.47], [-8.59, 0.99, 20.47], [-6.44, 4.53, 22.27], [-9.65, 2.46, 22.27], [-8.93, 4.86, 22.31], [-12.15, 2.14, 22.31], [-12.37, 5.62, 24.61], [-8.9, 1.41, 24.49], [-9.98, 6.18, 24.23], [-6.39, 1.21, 24.62], [-9.59, 2.61, 26.15], [-12.92, 4.51, 26.42], [-11.9, 2.46, 26.09], [-8.82, 4.76, 26.09], [-6.19, 1.65, 28.51], [-9.15, 5.08, 28.58], [-9.07, 1.89, 28.24], [-12.08, 5.06, 28.45], [-11.47, 5.01, 41.3], [-10.18, 3.26, 40.15], [-11.46, 5.01, 38.86], [-10.18, 3.26, 37.61], [-11.47, 5.01, 36.37], [-10.18, 3.26, 35.09], [-11.46, 5.0, 33.83], [-10.17, 3.25, 32.53], [-11.42, 4.99, 31.31], [-10.14, 3.13, 30.03], [-11.47, 1.51, 41.3], [-10.18, 6.76, 40.15], [-11.46, 1.51, 38.86], [-10.18, 6.76, 37.61], [-11.47, 1.51, 36.37], [-10.18, 6.76, 35.1], [-11.48, 1.52, 33.82], [-10.19, 6.76, 32.58], [-11.48, 1.52, 31.29], [-10.14, 6.85, 30.12], [-1.18, 5.01, 41.3], [-12.75, 3.26, 40.15], [-1.17, 5.01, 38.86], [-12.75, 3.26, 37.61], [-1.18, 5.01, 36.37], [-12.75, 3.27, 35.09], [-1.19, 5.01, 33.83], [-12.74, 3.28, 32.54], [-1.21, 5.0, 31.31], [-12.74, 3.37, 29.95], [-1.18, 1.51, 41.3], [-12.75, 6.76, 40.15], [-1.17, 1.51, 38.86], [-12.75, 6.76, 37.61], [-1.18, 1.51, 36.37], [-12.75, 6.76, 35.09], [-1.17, 1.51, 33.8], [-12.75, 6.74, 32.54], [-1.13, 1.53, 31.3], [-12.77, 6.66, 30.0], [-3.75, 5.01, 41.3], [-2.46, 3.26, 40.15], [-3.75, 5.01, 38.86], [-2.46, 3.26, 37.61], [-3.75, 5.01, 36.37], [-2.47, 3.26, 35.09], [-3.74, 5.02, 33.81], [-2.47, 3.25, 32.56], [-3.7, 5.01, 31.23], [-2.48, 3.2, 30.03], [-3.75, 1.51, 41.3], [-2.46, 6.76, 40.15], [-3.75, 1.51, 38.86], [-2.46, 6.76, 37.61], [-3.75, 1.51, 36.37], [-2.47, 6.76, 35.09], [-3.76, 1.51, 33.81], [-2.46, 6.77, 32.56], [-3.8, 1.51, 31.3], [-2.47, 6.81, 30.06], [-6.32, 5.01, 41.3], [-5.03, 3.26, 40.15], [-6.32, 5.01, 38.86], [-5.04, 3.26, 37.61], [-6.32, 5.01, 36.37], [-5.04, 3.26, 35.1], [-6.31, 5.01, 33.83], [-5.03, 3.27, 32.57], [-6.32, 4.98, 31.31], [-5.02, 3.3, 30.09], [-6.32, 1.51, 41.3], [-5.03, 6.76, 40.15], [-6.32, 1.51, 38.86], [-5.04, 6.76, 37.61], [-6.32, 1.51, 36.37], [-5.04, 6.77, 35.09], [-6.31, 1.51, 33.79], [-5.04, 6.74, 32.53], [-6.31, 1.5, 31.21], [-4.99, 6.72, 30.01], [-8.89, 5.01, 41.3], [-7.61, 3.26, 40.15], [-8.89, 5.01, 38.86], [-7.61, 3.26, 37.61], [-8.89, 5.01, 36.37], [-7.6, 3.26, 35.09], [-8.89, 5.01, 33.8], [-7.6, 3.26, 32.55], [-8.89, 5.01, 31.24], [-7.61, 3.27, 30.02], [-8.89, 1.51, 41.3], [-7.61, 6.76, 40.15], [-8.89, 1.51, 38.86], [-7.61, 6.76, 37.61], [-8.89, 1.51, 36.37], [-7.61, 6.76, 35.08], [-8.89, 1.51, 33.84], [-7.59, 6.75, 32.53], [-8.83, 1.48, 31.36], [-7.55, 6.68, 29.94]], "largest_force_eV_per_A": 0.033}, "notes_on_the_results": {"warnings": ["The joined cell has rearranged, moving an atom of S in Ag₂GeS₃ by 1.4 Å, and another search could end elsewhere.", "The crystals have begun to react or mix, and the values include that. These atoms have lost at least half of their shortest bonds to their own crystal, and are bonded to the other: 1 S of Ag₂GeS₃ (from Ge to Cu)."]}, "run_times": ["structure search with the learned potential PET-MAD and D3 (196 atoms): 388 s on 16 vCPUs (AMD EPYC).", "r²SCAN+rVV10 potentials and edges of a bulk crystal in our DFT code (12 atoms): 7 s on 16 vCPUs (AMD EPYC).", "HSE06 band edges of a bulk crystal in our DFT code (12 atoms): 14 s on 16 vCPUs (AMD EPYC).", "r²SCAN+rVV10 relaxation of a slab in our DFT code, 3 runs (96 to 196 atoms): 125 to 2,300 s each on 16 vCPUs (Intel Xeon).", "r²SCAN+rVV10 single point of a slab in our DFT code (196 atoms): 511 s on 60 vCPUs (AMD EPYC).", "r²SCAN+rVV10 single point of a slab in our DFT code, 2 runs (96 to 100 atoms): 289 to 342 s each on 16 vCPUs (Intel Xeon)."]}